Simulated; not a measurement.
{"formula": "AgCrF7", "space_group": "Pnma", "property": "band gap", "method": {"name": "HSE06, without phonons or spin–orbit coupling", "program": "dft", "known_error": "In our tests on 44 magnetic insulators of 3d metals, HSE06 missed the measured gap, mostly an edge of absorption, by 0.7 eV on average, and was usually too wide."}, "notes": ["Coordinates of k are in the reciprocal axes of the conventional cell.", "The remaining notes are on the crystal's structure and ground state.", "r²SCAN can choose the wrong magnetic order, or give one to a crystal that really has none."], "values": {"band_gap_eV": 2.37, "gap_type": "indirect, but nearly direct", "valence_top_at": "zone-boundary point k = (0.5, 0.5, 0)", "conduction_bottom_at": "zone-boundary point k = (0.5, 0, 0)", "least_direct_gap_eV": 2.39, "least_direct_gap_at": "zone-boundary point k = (0.5, 0.5, 0.5)", "sizes_of_the_largest_moments_within_atomic_spheres_μB": {"Cr": 0.83, "Ag": 0.59}}, "structure": {"cell": {"a": 7.7, "b": 6.898, "c": 9.876}, "sites": [["Ag", "4c", 0.1489, 0.25, 0.2419], ["Cr", "4c", 0.3062, 0.25, 0.5624], ["F", "4c", 0.1066, 0.25, 0.6357], ["F", "4c", 0.4019, 0.25, 0.1865], ["F", "4c", 0.5144, 0.25, 0.4898], ["F", "8d", 0.1199, 0.5667, 0.1784], ["F", "8d", 0.2418, 0.0711, 0.4425]], "relaxed_in": "r²SCAN", "starting_structure": "a guess, made by putting other elements into another crystal's structure, and relaxing or resizing it with learned potentials"}, "ground_state": {"method": "r²SCAN", "program": "dft", "energy_above_hull_meV_per_atom": 10, "band_gap_eV": 0.66, "magnetic_order": "antiferromagnetic"}, "run_times": {"this_property": ["HSE06 single point with band energies (36 atoms, 3×3×3 k-mesh, bands at 9 k-points, spin-polarised): 1.9 min on 32 vCPUs (AMD EPYC)."]}}